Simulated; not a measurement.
{"property": "migration barrier, by several methods", "host": "InGaAs2", "host_structure": "ordered zinc-blende", "defect": "interstitial Br", "charge": -1, "unpaired_electrons": 0, "definition": "The highest point of the lowest path that was found on which the guest can travel without end in at least one direction, counted from the defect's lowest form (a form is a relaxed local minimum), at a fixed charge and spin. As for diffusion in equilibrium, the path needn't pass through that form, though a guest that starts there has to get out of it first. The guest may take a host atom's site while that atom stays beside it (within 3.3 Å for the lowest form, unless the path has a lower one, and about 4.7 Å on the way, or 0.3 Å more in the larger cell). It leaves out the energy to form the defect, and any trapping at others. That path is r²SCAN's, for travel within the (0 0 1) plane. A rough first look in r²SCAN tried the charges +1 and −1. This one was taken as the usual ion. It needn't be the stable one at a given Fermi level.", "in_every_method": "The structures are r²SCAN's, in fixed supercells on the host's r²SCAN lattice, and the other methods' values are at those. A method shares the doubts of those that it builds on. There is no zero-point, thermal or spin–orbit term, and the two functionals have no added dispersion term. The values are for supercells with no spin polarisation, and a state with opposite moments on two parts of the defect can be lower. A charged cell has a uniform background, and no correction, which would nearly cancel in a barrier.", "check_against_measurements": "The measured barriers were of guests and vacancies, mostly in silicon, all under 2.1 eV, and none of a halogen. RPA+ and CCSD(T) came no nearer than r²SCAN. The search can miss a lower form or path, which no later method would mend, and a measured barrier can include trapping or be along a harder direction.", "methods": [{"method": "r²SCAN", "program": "dft", "how": "Plane-wave PAW DFT, on the host's r²SCAN lattice, with the supercell fixed and all atoms free. Forms were relaxed from many starts and joined by climbing-image elastic bands, in r²SCAN at 420 eV, in 64 sites with 2×2×2 k-points. The search then went on from its low forms and hops in 144 sites with one mean-value k-point. In all it took 106 relaxations and 82 bands in r²SCAN. r²SCAN's barrier is from single points on the deciding structures, at 520 eV with 2×2×2 k-points. Those runs were made earlier, and aren't among the times below.", "known_error": "It missed 20 measured barriers in covalent semiconductors by 0.11 eV on average (at worst 0.75 too low).", "barrier_eV": 0.98}, {"method": "HSE06", "program": "dft", "how": "r²SCAN's value, plus the change from r²SCAN to HSE06 in self-consistent single points, in 64 sites at 520 eV with 2×2×2 k-points.", "known_error": "It missed 20 measured barriers in covalent semiconductors by 0.14 eV on average (at worst 0.76 too low).", "barrier_eV": 0.96}, {"method": "RPA+ on r²SCAN's orbitals", "program": "dft", "how": "r²SCAN's value, plus the change from r²SCAN to exact exchange with random-phase correlation and a local short-range correction, evaluated once on r²SCAN's orbitals. That is for the whole cell of 64 sites at 500 eV, without the cores' correlation, at the one k-point (½, ½, 0).", "known_error": "It missed 19 measured barriers in covalent semiconductors by 0.11 eV on average (at worst 0.78 too low). Another k-point moved its change by up to 0.24 eV in a test with a small gap, and by 0.03 or less in four others.", "barrier_eV": 1.0, "each_run_with_its_scf": ["33.9 minutes on 32 vCPUs, with 27 GiB", "40.6 minutes on 32 vCPUs, with 27 GiB"]}, {"method": "RPA+ on HSE06's orbitals", "program": "dft", "how": "HSE06's value, plus the change from HSE06 to exact exchange with random-phase correlation and a local short-range correction, evaluated once on HSE06's orbitals. That is for the whole cell of 64 sites at 500 eV, without the cores' correlation, at the one k-point (½, ½, 0).", "known_error": "It missed 20 measured barriers in covalent semiconductors by 0.11 eV on average (at worst 0.77 too low). Other k-points moved its change by up to 0.05 eV in five hops in Si and Ge.", "doubts": ["Some of these results are doubtful; see the notes after them."], "barrier_eV": 1.0, "each_run_with_its_scf": ["47.8 minutes on 60 vCPUs, with 49 GiB", "49.2 minutes on 60 vCPUs, with 49 GiB"], "notes_on_the_results": {"doubts": ["The program warned of gap_may_close, as given below."]}}, {"method": "CCSD(T) embedded in RPA+", "program": "dft", "how": "The value in RPA+ on HSE06's orbitals, plus the change when coupled cluster with singles, doubles and perturbative triples replaces it for 76 electrons on and around 1 Br, 1 As, 2 Ga and 3 In, in the same cell and at the same k-point. It keeps about 8 to 11 virtual natural orbitals for each occupied one, with an MP2 correction for more. The rest of the crystal stays in RPA+.", "known_error": "It missed 20 measured barriers in covalent semiconductors by 0.11 eV on average (at worst 0.73 too low). A larger region or more virtual orbitals moved it by up to 0.03 eV in five simple closed-shell hops.", "doubts": ["Some of these results are doubtful; see the notes after them."], "barrier_eV": 1.01, "each_run_with_its_scf_and_rpa": ["71.8 minutes on 60 vCPUs, with 57 GiB", "106.4 minutes on 60 vCPUs, with 55 GiB"], "notes_on_the_results": {"doubts": ["The program warned of gap_may_close, as given below."]}}], "warnings_in_those_runs": {"gap_may_close": "In an SCF for embedding: The band gap may be spurious or overestimated because this calculation uses exact exchange with too few k-points.", "correlation_precision": "With these settings, the correlated method runs partly below double precision."}, "structures": {"about": "r²SCAN's places in the smaller cell, in Å, of the atoms near the change, at the minimum and then at the saddle, where like atoms are paired by nearness. The saddle needn't lie beside the minimum, so the arrows needn't show a single hop, and an atom's periodic image may be nearer to the guest than the place that is shown. A star marks CCSD(T)'s region.", "unit_cell_ang": [[4.153, 0.0, 0.0], [0.0, 4.153, 0.0], [0.0, 0.0, 5.924]], "supercell_ang": [[0.0, 0.0, 11.847], [8.305, 8.305, 5.924], [-8.305, 8.305, -5.924]], "atoms": ["Br* 0.00 0.00 0.00 → -1.56 0.98 0.42", "As* 0.00 -2.73 1.25 → 0.11 -1.40 0.11", "Ga* 0.00 1.68 -1.60 → -0.05 1.55 -1.41", "Ga* 0.00 -3.40 -1.05 → 0.11 -3.38 -1.14", "In* 2.07 -1.27 1.92 → 2.03 -1.16 1.78", "In* -2.07 -1.27 1.92 → -1.95 -1.34 1.81", "In* -2.01 3.02 1.80 → -2.08 3.20 1.88", "Ga -4.11 1.03 -1.17 → -4.07 1.02 -1.19", "As 0.00 3.37 0.14 → 0.06 3.52 0.15", "As 0.00 -5.60 0.09 → 0.00 -5.37 0.23", "As -2.05 0.93 3.39 → -2.14 0.95 3.47", "In 1.99 -5.22 1.80 → 2.06 -5.23 1.83", "In -1.98 -5.22 1.80 → -2.10 -5.27 1.79", "As -2.13 1.14 -2.69 → -2.10 1.11 -2.76", "As 2.22 -3.29 3.60 → 2.10 -3.17 3.44", "As -2.21 -3.29 3.60 → -2.08 -3.28 3.51", "As -4.03 -1.08 0.15 → -4.09 -1.12 0.17"]}, "run_times": ["r²SCAN single point, in the DFT code, 2 runs (65 atoms): 32 to 33 s each on 16 vCPUs (AMD EPYC).", "HSE06 single point, in the DFT code, 2 runs (65 atoms): 235 to 297 s each on 16 vCPUs (AMD EPYC, Intel Xeon).", "RPA+ single point on r²SCAN's orbitals, in the DFT code, 2 runs (65 atoms): 2,037 to 2,436 s each on 32 vCPUs (AMD EPYC).", "RPA+ single point on HSE06's orbitals, in the DFT code, with no result, 2 runs (65 atoms): 1,062 to 1,083 s each on 32 vCPUs (AMD EPYC).", "RPA+ single point on HSE06's orbitals, in the DFT code, 2 runs (65 atoms): 2,868 to 2,951 s each on 60 vCPUs (Intel Xeon).", "CCSD(T) within RPA+ single point on HSE06's orbitals, in the DFT code, with no result, 2 runs (65 atoms): 1,234 to 1,937 s each on 32 vCPUs (AMD EPYC, Intel Xeon).", "CCSD(T) within RPA+ single point on HSE06's orbitals, in the DFT code, 2 runs (65 atoms): 4,310 to 6,384 s each on 60 vCPUs (AMD EPYC)."]}